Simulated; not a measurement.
{"series": "The cleavage of hcp crystals on (0 0 0 1), with Cu on their sites, 1 in 4 cells", "what_changes": "the crystal", "about": "These values are gathered from the members' own records, and the series may have further members that aren't given here. A pair of members is compared in the methods that have both. The methods disagree on it if two put it in opposite orders, each by more than any stated margin, and it's otherwise too close to tell if one is within that margin. Signs are counted likewise. A percentage is null where the mean size is within the margin. Agreement between methods doesn't show that they're right.", "quantities": [{"quantity": "the change in the relaxed work of separation, in eV for each guest", "methods_and_checks": [{"for": ["Co"], "about": "The work of separation is the energy to part the crystal at a cut, per unit area, and so is the sum of the two new faces' energies. The rigid one moves the two sides apart with no atom relaxed, and the traction is its slope with the opening. The relaxed work's change for each guest is the guest's energy on the new face less that in the crystal, which is the segregation energy in Rice and Wang's theory of embrittlement. A negative one weakens the crystal. The number of guests is fixed, as in a fast fracture, and every cell is neutral. PBEsol relaxed a member in VASP 6.6.1 (a patched build), and any other functional is a single point on its structures, strained to its own lattice but for HSE06 and r²SCAN+rVV10. On the cases calculated so far, the main method missed its check against published measurements, most of them taken from abstracts or at second hand: against solutes' measured enthalpies of segregation to elements' surfaces, the sign was right in 63 of 69. The size was off by 85% (0.33 eV) at the median of 30, and typically 1.7 times the measured one, and the order was right in 87% of the pairs whose measurements differ by over 30%."}, {"for": ["Ru"], "about": "The work of separation is the energy to part the crystal at a cut, per unit area, and so is the sum of the two new faces' energies. The rigid one moves the two sides apart with no atom relaxed, and the traction is its slope with the opening. The relaxed work's change for each guest is the guest's energy on the new face less that in the crystal, which is the segregation energy in Rice and Wang's theory of embrittlement. A negative one weakens the crystal. The number of guests is fixed, as in a fast fracture, and every cell is neutral. r²SCAN relaxed a member in VASP 6.6.1 (a patched build), and any other functional is a single point on its structures, strained to its own lattice but for HSE06 and r²SCAN+rVV10. On the cases calculated so far, the main method missed its check against published measurements, most of them taken from abstracts or at second hand: against solutes' measured enthalpies of segregation to elements' surfaces, the sign was right in 63 of 69. The size was off by 85% (0.33 eV) at the median of 30, and typically 1.7 times the measured one, and the order was right in 87% of the pairs whose measurements differ by over 30%."}], "members": [{"member": "Co", "PBEsol": -0.42, "r2SCAN": -0.26, "RPBE": -0.4, "r2SCAN+rVV10": -0.27}, {"member": "Ru", "r2SCAN": -0.99, "PBEsol": -1.03, "RPBE": -0.99, "r2SCAN+rVV10": -1.01}], "agreement": {"margin": 0.03, "all methods": {"on_each_member's_sign": {"agree": 2, "disagree": 0}, "on_each_pair's_order": {"agree": 1, "disagree": 0}}, "r2SCAN against PBEsol": {"on_each_member's_sign": {"agree": 2, "disagree": 0}, "on_each_pair's_order": {"agree": 1, "disagree": 0}, "mean_difference": 0.1, "mean_absolute_difference_as_percent_of_the_mean_size": 13.8, "mean_absolute_difference_in_changes_between_members_as_percent_of_their_mean_size": 19.7}, "RPBE against PBEsol": {"on_each_member's_sign": {"agree": 2, "disagree": 0}, "on_each_pair's_order": {"agree": 1, "disagree": 0}, "mean_difference": 0.03, "mean_absolute_difference_as_percent_of_the_mean_size": 4.1, "mean_absolute_difference_in_changes_between_members_as_percent_of_their_mean_size": 3.3}, "r2SCAN+rVV10 against PBEsol": {"on_each_member's_sign": {"agree": 2, "disagree": 0}, "on_each_pair's_order": {"agree": 1, "disagree": 0}, "mean_difference": 0.085, "mean_absolute_difference_as_percent_of_the_mean_size": 11.7, "mean_absolute_difference_in_changes_between_members_as_percent_of_their_mean_size": 21.3}}}, {"quantity": "the change in the peak of the rigid traction, in per cent", "methods_and_checks": [{"for": ["Co"], "about": "The work of separation is the energy to part the crystal at a cut, per unit area, and so is the sum of the two new faces' energies. The rigid one moves the two sides apart with no atom relaxed, and the traction is its slope with the opening. The relaxed work's change for each guest is the guest's energy on the new face less that in the crystal, which is the segregation energy in Rice and Wang's theory of embrittlement. A negative one weakens the crystal. The number of guests is fixed, as in a fast fracture, and every cell is neutral. PBEsol relaxed a member in VASP 6.6.1 (a patched build), and any other functional is a single point on its structures, strained to its own lattice but for HSE06 and r²SCAN+rVV10. On the cases calculated so far, the main method missed its check against published measurements, most of them taken from abstracts or at second hand: against solutes' measured enthalpies of segregation to elements' surfaces, the sign was right in 63 of 69. The size was off by 85% (0.33 eV) at the median of 30, and typically 1.7 times the measured one, and the order was right in 87% of the pairs whose measurements differ by over 30%."}, {"for": ["Ru"], "about": "The work of separation is the energy to part the crystal at a cut, per unit area, and so is the sum of the two new faces' energies. The rigid one moves the two sides apart with no atom relaxed, and the traction is its slope with the opening. The relaxed work's change for each guest is the guest's energy on the new face less that in the crystal, which is the segregation energy in Rice and Wang's theory of embrittlement. A negative one weakens the crystal. The number of guests is fixed, as in a fast fracture, and every cell is neutral. r²SCAN relaxed a member in VASP 6.6.1 (a patched build), and any other functional is a single point on its structures, strained to its own lattice but for HSE06 and r²SCAN+rVV10. On the cases calculated so far, the main method missed its check against published measurements, most of them taken from abstracts or at second hand: against solutes' measured enthalpies of segregation to elements' surfaces, the sign was right in 63 of 69. The size was off by 85% (0.33 eV) at the median of 30, and typically 1.7 times the measured one, and the order was right in 87% of the pairs whose measurements differ by over 30%."}], "members": [{"member": "Co", "PBEsol": -4.6, "r2SCAN": -5.2, "RPBE": -5.0, "r2SCAN+rVV10": -4.9}, {"member": "Ru", "r2SCAN": -10.8, "PBEsol": -10.4, "RPBE": -11.9, "r2SCAN+rVV10": -10.2}], "agreement": {"margin": 1.0, "all methods": {"on_each_member's_sign": {"agree": 2, "disagree": 0}, "on_each_pair's_order": {"agree": 1, "disagree": 0}}, "r2SCAN against PBEsol": {"on_each_member's_sign": {"agree": 2, "disagree": 0}, "on_each_pair's_order": {"agree": 1, "disagree": 0}, "mean_difference": -0.5, "mean_absolute_difference_as_percent_of_the_mean_size": 6.7, "mean_absolute_difference_in_changes_between_members_as_percent_of_their_mean_size": 3.4}, "RPBE against PBEsol": {"on_each_member's_sign": {"agree": 2, "disagree": 0}, "on_each_pair's_order": {"agree": 1, "disagree": 0}, "mean_difference": -0.95, "mean_absolute_difference_as_percent_of_the_mean_size": 12.7, "mean_absolute_difference_in_changes_between_members_as_percent_of_their_mean_size": 19.0}, "r2SCAN+rVV10 against PBEsol": {"on_each_member's_sign": {"agree": 2, "disagree": 0}, "on_each_pair's_order": {"agree": 1, "disagree": 0}, "mean_difference": -0.05, "mean_absolute_difference_as_percent_of_the_mean_size": 3.3, "mean_absolute_difference_in_changes_between_members_as_percent_of_their_mean_size": 8.6}}}]}